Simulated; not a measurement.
{"material": "P-3m1 CaMg₂N₂(10-11) on P4₂/mnm GeO₂(100)", "family": "junctions of semiconductors and insulators", "design": {"substrate": "GeO2", "film": "CaMg2N2", "fit": 1}, "method": "One abrupt interface between two stoichiometric slabs in vacuum, at 0 K, with the film strained to the substrate. Indices are on the axes of each space group's standard setting. Each crystal was relaxed beforehand in r²SCAN+rVV10 in VASP. The learned potential PET-MAD ranked its faces and endings, and with D3 chose the arrangement, and but for magnetic metals and some other magnets set the film's thinning and inner displacements and each slab's far face, which DFT holds as they are. r²SCAN+rVV10 in our DFT code (PAW, 480 eV, dipole correction) relaxed up to 6 Å on each side of the interface, and the same atoms of each slab alone, for up to three pairs of endings. The values are those of the pair with the highest work of separation less the cost of its two cuts, which is the potential's less what the bare slabs gain in DFT. Band edges are those of the unstrained bulk crystals in HSE06, plus any spin–orbit shift from r²SCAN in VASP, lined up by the atoms' potentials in each slab's middle, and followed to the interface along any field there.", "check_against_measurements": {"summary": "The valence offsets were compared with published measurements on 103 pairs, whatever face was measured, and the conduction offsets on 40, many of them derived from measured gaps. They were 0.91 and 0.93 eV off (root mean square). Half of the valence offsets were within 0.38 eV, but 19 missed by over 1 eV, and the worst by 3.9 eV. Sorted afterwards, those with a face that is said to be made neutral by a partly filled plane, or with a warning of a field, did no better than predicting no change, and those with a gap of over 6 eV were about 1.2 eV off. The work and the dipole are unchecked. About a fifth of the library was added after this comparison: most of its magnets, ordered alloys and semimetals, every crystal of over 24 atoms, and those with Pr, Nd or a noble gas.", "properties": {"valence offset": {"bar": "missed, with a mean error in a change of 0.92 eV, against a bar of 0.35 and 1.76 for predicting no change", "least_change_taken_as_resolved": "0.95 eV"}, "conduction offset": {"bar": "missed, with a mean error in a change of 0.70 eV, against a bar of 0.35 and 1.42 for predicting no change", "least_change_taken_as_resolved": "0.95 eV"}}}, "warnings": ["Nothing tests how far the two crystals would react in time, or whether this interface could be grown. Other faces, endings or oxygen contents can give very different values."], "caution": "Some of these results are doubtful; see the notes after them.", "substrate": {"formula": "GeO2", "space_group": "P4_2/mnm", "lattice_lengths_A": [4.4, 4.4, 2.875], "face": "(100)", "cells_in_the_ending": 1, "outer_planes_before_relaxing": "O, Ge at 0.9 Å, O at 1.7 Å, O at 2.2 Å", "on_the_relaxed_bare_face": "each element's outermost atom lies at a depth of 0.0 Å for O and 1.0 Å for Ge", "hse06_gap_eV": 3.75, "r2scan_rvv10_gap_without_spin_orbit_coupling_eV": 2.51, "spin_orbit_coupling_included": true, "bare_ionisation_energy_eV": 9.58, "bare_electron_affinity_eV": 5.83}, "film": {"formula": "CaMg2N2", "space_group": "P-3m1", "lattice_lengths_A": [3.523, 3.523, 6.041], "face": "(10-11)", "cells_in_the_ending": 1, "outer_planes_before_relaxing": "Mg, CaN at 0.7 Å, N at 1.0 Å, Mg at 1.7 Å", "on_the_relaxed_bare_face": "each element's outermost atom lies at a depth of 0.0 Å for Mg, 0.5 Å for N and 0.6 Å for Ca", "note": "The lattice lengths are the unstrained crystal's, and the bare levels the strained film's.", "hse06_gap_eV": 3.31, "r2scan_rvv10_gap_without_spin_orbit_coupling_eV": 2.78, "spin_orbit_coupling_included": false, "bare_ionisation_energy_eV": 4.15, "bare_electron_affinity_eV": 0.84}, "fit": "2 cells of CaMg₂N₂(10-11) on 4 of GeO₂(100), with [11-2-3] along [01-2], in 50.6 Å² and 166 atoms; the film is strained by +3.7% and +2.3% in the plane and −1.9% along its normal", "values": {"valence_offset_eV": 3.49, "conduction_offset_eV": 3.04, "work_of_separation_J_per_m2": 0.76, "shortest_distance_across_A": 2.1, "interface_dipole_eV": -1.94, "alignment": "staggered (type II), with the lower conduction edge in GeO₂ and the higher valence edge in CaMg₂N₂"}, "standard_errors": {"valence_offset_eV": 0.2, "conduction_offset_eV": 0.2, "interface_dipole_eV": 0.2}, "definitions": {"valence_offset_eV": "The film's valence edge less the substrate's.", "conduction_offset_eV": "The film's conduction edge less the substrate's.", "work_of_separation_J_per_m2": "The energy to part the interface into two relaxed slabs, with the film still strained.", "shortest_distance_across_A": "The shortest distance between an atom of the substrate and one of the film.", "interface_dipole_eV": "How far joining raises the film's levels against the substrate's, from where a common vacuum level puts them.", "standard_errors": "Rough allowances for tied endings, a field in a slab, charge in r²SCAN's bands or a semimetal's gap on the k-mesh. They aren't statistical, and leave out the method's own error."}, "search": ["the learned potential PET-MAD, with D3's dispersion, relaxed 32 placings, and has a work of separation of 1.00 J/m² for this one", "GeO₂ ends, before relaxing and in one cell of its face, in O, Ge at 0.9 Å, O at 1.7 Å, O at 2.2 Å", "CaMg₂N₂ ends, before relaxing and in one cell of its face, in Mg, CaN at 0.7 Å, N at 1.0 Å, Mg at 1.7 Å"], "other_endings": [], "bonding": "shortest distance across 2.10 Å (Mg–O, the film's atom first); contacts within 1.17 times their covalent radii and 0.7 Å of both atoms' shortest: Mg–O 4.0 per nm² at 2.10–2.12 Å, Ca–O 4.0 per nm² at 2.70–2.82 Å", "structure": {"cell_A": [[5.751, 4.4, 0.0], [-5.751, 4.4, 0.0], [0.0, 0.0, 50.4]], "symbols": "O Ge O O Ge O O Ge O O Ge O O Ge O O Ge O O Ge O O Ge O O Ge O O Ge O O Ge O O Ge O O Ge O O Ge O O Ge O O Ge O O Ge O O Ge O O Ge O O Ge O O Ge O O Ge O O Ge O O Ge O O Ge O O Ge O O Ge O O Ge O O Ge O O Ge O O Ge O O Ge O Mg N Ca N Mg Mg N Ca N Mg Mg N Ca N Mg Mg N Ca N Mg Mg N Ca N Mg Mg N Ca N Mg Mg N Ca N Mg Mg N Ca N Mg Mg N Ca N Mg Mg N Ca N Mg Mg N Ca N Mg Mg N Ca N Mg Mg N Ca N Mg Mg N Ca N Mg", "substrate_atoms": 96, "positions_from_the_learned_potential_A": [[-2.88, 6.0, 6.8], [-1.44, 6.52, 7.77], [2.88, 3.2, 8.54], [-1.44, 5.32, 9.16], [-2.88, 4.4, 9.97], [4.31, 3.54, 10.82], [-2.88, 5.74, 11.32], [-1.44, 6.6, 12.17], [2.88, 3.06, 13.03], [-1.44, 5.26, 13.52], [-2.88, 4.4, 14.37], [4.31, 3.54, 15.23], [-2.88, 5.74, 15.72], [-1.44, 6.6, 16.57], [2.88, 3.06, 17.43], [-1.44, 5.26, 17.92], [-2.88, 4.4, 18.77], [4.31, 3.56, 19.67], [-2.88, 5.74, 20.18], [-1.44, 6.61, 20.96], [2.88, 3.11, 21.85], [-1.44, 5.39, 22.41], [-2.85, 4.35, 23.18], [4.29, 4.0, 24.25], [-0.0, 1.6, 6.8], [1.44, 2.12, 7.77], [0.0, 3.2, 8.54], [-4.31, 5.32, 9.16], [0.0, 0.0, 9.97], [1.44, 3.54, 10.82], [-0.0, 1.34, 11.32], [1.44, 2.2, 12.17], [0.0, 3.06, 13.03], [-4.31, 5.26, 13.52], [0.0, 0.0, 14.37], [1.44, 3.54, 15.23], [-0.0, 1.34, 15.72], [1.44, 2.2, 16.57], [0.0, 3.06, 17.43], [-4.31, 5.26, 17.92], [0.0, 0.0, 18.77], [1.44, 3.56, 19.68], [0.01, 1.34, 20.17], [1.44, 2.22, 20.97], [-0.0, 3.1, 21.84], [-4.31, 5.41, 22.47], [0.0, 8.77, 23.15], [1.43, 3.73, 24.15], [-0.0, 6.0, 6.8], [1.44, 6.52, 7.77], [0.0, 7.6, 8.54], [1.44, 5.32, 9.16], [0.0, 4.4, 9.97], [-4.31, 3.54, 10.82], [-0.0, 5.74, 11.32], [1.44, 6.6, 12.17], [0.0, 7.46, 13.03], [1.44, 5.26, 13.52], [0.0, 4.4, 14.37], [-4.31, 3.54, 15.23], [-0.0, 5.74, 15.72], [1.44, 6.6, 16.57], [0.0, 7.46, 17.43], [1.44, 5.26, 17.92], [0.0, 4.4, 18.77], [-4.31, 3.56, 19.68], [0.01, 5.74, 20.18], [1.44, 6.62, 20.97], [-0.01, 7.5, 21.86], [1.43, 5.42, 22.46], [0.01, 4.33, 23.16], [-4.31, 3.77, 24.18], [2.87, 6.0, 6.8], [-1.44, 2.12, 7.77], [-2.88, 3.2, 8.54], [4.31, 5.32, 9.16], [2.88, 4.4, 9.97], [-1.44, 3.54, 10.82], [2.88, 5.74, 11.32], [-1.44, 2.2, 12.17], [-2.88, 3.06, 13.03], [4.31, 5.26, 13.52], [2.88, 4.4, 14.37], [-1.44, 3.54, 15.23], [2.88, 5.74, 15.72], [-1.44, 2.2, 16.57], [-2.88, 3.06, 17.43], [4.31, 5.26, 17.92], [2.88, 4.4, 18.77], [-1.44, 3.56, 19.67], [2.87, 5.74, 20.18], [-1.44, 2.21, 20.95], [-2.87, 3.11, 21.87], [4.32, 5.4, 22.38], [2.85, 4.37, 23.16], [-1.4, 3.95, 24.27], [1.02, 6.81, 43.6], [0.14, 8.64, 43.11], [-2.81, 4.83, 42.96], [-0.21, 5.21, 42.65], [-1.08, 7.05, 42.03], [-5.26, 4.65, 41.09], [-3.23, 4.32, 40.48], [2.3, 2.55, 40.24], [-0.76, 7.43, 40.0], [1.26, 7.08, 39.42], [-2.95, 4.65, 38.4], [1.95, 2.11, 37.78], [-1.12, 6.97, 37.58], [1.55, 7.43, 37.38], [-5.05, 4.89, 36.76], [2.24, 2.47, 35.73], [-1.48, 6.53, 35.11], [1.19, 6.99, 34.91], [0.99, 0.85, 34.71], [-2.74, 4.91, 34.09], [-1.19, 6.89, 33.06], [0.83, 6.54, 32.44], [-5.12, 4.81, 32.24], [-2.45, 5.27, 32.03], [-0.42, 4.93, 31.42], [1.12, 6.89, 30.37], [-5.48, 4.36, 29.86], [-2.78, 4.81, 29.56], [-0.14, 5.27, 29.37], [-1.05, 7.08, 28.73], [-5.14, 4.64, 27.82], [-3.1, 4.4, 27.21], [-0.69, 4.84, 26.71], [-0.5, 7.46, 26.81], [1.45, 7.23, 26.08], [3.89, 4.61, 43.6], [3.01, 6.44, 43.11], [0.06, 2.63, 42.96], [2.66, 3.01, 42.65], [1.8, 4.85, 42.03], [-2.38, 2.45, 41.09], [-0.35, 2.12, 40.48], [-0.57, 4.75, 40.24], [2.12, 5.23, 40.0], [4.13, 4.88, 39.42], [-0.07, 2.45, 38.4], [-0.92, 4.31, 37.78], [1.75, 4.77, 37.58], [4.42, 5.23, 37.38], [-2.17, 2.69, 36.76], [-0.63, 4.67, 35.73], [1.39, 4.33, 35.11], [4.07, 4.79, 34.91], [-1.89, 3.05, 34.71], [0.14, 2.71, 34.09], [1.68, 4.69, 33.06], [3.71, 4.34, 32.44], [-2.25, 2.61, 32.24], [0.43, 3.07, 32.03], [2.45, 2.73, 31.42], [3.98, 4.71, 30.36], [-2.6, 2.17, 29.81], [0.1, 2.64, 29.55], [2.72, 3.11, 29.37], [1.86, 4.94, 28.68], [-2.25, 2.49, 27.75], [-0.23, 2.09, 27.2], [2.09, 2.57, 26.68], [2.33, 5.38, 26.7], [4.28, 4.83, 26.2]], "relaxed_positions_A": [[-2.88, 6.0, 6.8], [-1.44, 6.52, 7.77], [2.88, 3.2, 8.54], [-1.44, 5.32, 9.16], [-2.88, 4.4, 9.97], [4.31, 3.54, 10.82], [-2.88, 5.74, 11.32], [-1.44, 6.6, 12.17], [2.88, 3.06, 13.03], [-1.44, 5.26, 13.52], [-2.88, 4.4, 14.37], [4.31, 3.54, 15.23], [-2.88, 5.74, 15.72], [-1.44, 6.6, 16.57], [2.88, 3.06, 17.43], [-1.44, 5.26, 17.92], [-2.88, 4.4, 18.77], [4.31, 3.54, 19.63], [-2.88, 5.74, 20.14], [-1.44, 6.6, 20.98], [2.88, 3.12, 21.82], [-1.43, 5.38, 22.4], [-2.85, 4.34, 23.21], [4.29, 3.92, 24.22], [-0.0, 1.6, 6.8], [1.44, 2.12, 7.77], [0.0, 3.2, 8.54], [-4.31, 5.32, 9.16], [0.0, 0.0, 9.97], [1.44, 3.54, 10.82], [-0.0, 1.34, 11.32], [1.44, 2.2, 12.17], [0.0, 3.06, 13.03], [-4.31, 5.26, 13.52], [0.0, 0.0, 14.37], [1.44, 3.54, 15.23], [0.0, 1.34, 15.72], [1.44, 2.2, 16.57], [0.0, 3.06, 17.43], [-4.31, 5.26, 17.92], [0.0, 0.0, 18.77], [1.44, 3.54, 19.63], [0.01, 1.34, 20.14], [1.44, 2.2, 20.98], [-0.01, 3.11, 21.79], [-4.31, 5.4, 22.45], [-0.0, 8.76, 23.16], [1.42, 3.66, 24.12], [-0.0, 6.0, 6.8], [1.44, 6.52, 7.77], [0.0, 7.6, 8.54], [1.44, 5.32, 9.16], [0.0, 4.4, 9.97], [-4.31, 3.54, 10.82], [-0.0, 5.74, 11.32], [1.44, 6.6, 12.17], [0.0, 7.46, 13.03], [1.44, 5.26, 13.52], [0.0, 4.4, 14.37], [-4.31, 3.54, 15.23], [0.0, 5.74, 15.72], [1.44, 6.6, 16.57], [0.0, 7.46, 17.43], [1.44, 5.26, 17.92], [0.0, 4.4, 18.77], [-4.31, 3.55, 19.63], [0.0, 5.74, 20.15], [1.44, 6.61, 20.99], [-0.01, 7.52, 21.82], [1.42, 5.41, 22.45], [0.01, 4.3, 23.17], [-4.32, 3.72, 24.14], [2.87, 6.0, 6.8], [-1.44, 2.12, 7.77], [-2.88, 3.2, 8.54], [4.31, 5.32, 9.16], [2.88, 4.4, 9.97], [-1.44, 3.54, 10.82], [2.88, 5.74, 11.32], [-1.44, 2.2, 12.17], [-2.88, 3.06, 13.03], [4.31, 5.26, 13.52], [2.88, 4.4, 14.37], [-1.44, 3.54, 15.23], [2.88, 5.74, 15.72], [-1.44, 2.2, 16.57], [-2.88, 3.06, 17.43], [4.31, 5.26, 17.92], [2.88, 4.4, 18.77], [-1.44, 3.54, 19.62], [2.86, 5.74, 20.14], [-1.44, 2.2, 20.97], [-2.87, 3.12, 21.83], [4.31, 5.4, 22.38], [2.84, 4.36, 23.19], [-1.4, 3.88, 24.25], [1.02, 6.8, 43.53], [0.14, 8.62, 43.04], [-2.81, 4.81, 42.89], [-0.21, 5.19, 42.58], [-1.08, 7.04, 41.97], [-5.26, 4.63, 41.02], [-3.22, 4.3, 40.41], [2.3, 2.54, 40.17], [-0.76, 7.42, 39.93], [1.26, 7.06, 39.35], [-2.94, 4.64, 38.33], [1.96, 2.09, 37.72], [-1.12, 6.96, 37.51], [1.55, 7.42, 37.31], [-5.05, 4.88, 36.69], [2.24, 2.45, 35.66], [-1.48, 6.51, 35.04], [1.19, 6.98, 34.84], [0.99, 0.84, 34.64], [-2.73, 4.9, 34.02], [-1.19, 6.87, 32.99], [0.83, 6.53, 32.37], [-5.12, 4.79, 32.17], [-2.45, 5.25, 31.97], [-0.42, 4.91, 31.35], [1.12, 6.87, 30.31], [-5.48, 4.34, 29.77], [-2.77, 4.8, 29.51], [-0.16, 5.24, 29.28], [-1.04, 7.08, 28.67], [-5.12, 4.64, 27.74], [-3.09, 4.39, 27.13], [-0.68, 4.82, 26.67], [-0.5, 7.45, 26.74], [1.44, 7.18, 26.02], [3.9, 4.6, 43.53], [3.01, 6.42, 43.04], [0.06, 2.61, 42.89], [2.66, 2.99, 42.58], [1.8, 4.84, 41.97], [-2.38, 2.43, 41.02], [-0.35, 2.1, 40.41], [-0.57, 4.74, 40.17], [2.12, 5.22, 39.93], [4.13, 4.87, 39.35], [-0.07, 2.44, 38.33], [-0.92, 4.29, 37.72], [1.75, 4.76, 37.51], [4.43, 5.22, 37.31], [-2.17, 2.68, 36.69], [-0.63, 4.65, 35.66], [1.39, 4.31, 35.04], [4.07, 4.78, 34.84], [-1.88, 3.04, 34.64], [0.14, 2.7, 34.02], [1.68, 4.67, 32.99], [3.71, 4.33, 32.37], [-2.24, 2.59, 32.17], [0.43, 3.05, 31.97], [2.46, 2.71, 31.35], [3.98, 4.69, 30.3], [-2.61, 2.15, 29.73], [0.11, 2.62, 29.49], [2.71, 3.07, 29.28], [1.86, 4.92, 28.61], [-2.25, 2.48, 27.67], [-0.22, 2.09, 27.12], [2.12, 2.57, 26.62], [2.34, 5.36, 26.61], [4.3, 4.83, 26.13]], "largest_force_eV_per_A": 0.043}, "notes_on_the_results": {"warnings": ["The slab of GeO₂ carries a field, by which its levels are put 0.23 eV lower at the interface than in its middle. The values are less sure for that.", "In r²SCAN's narrower gaps the two crystals' bands overlap, so charge that passes between them may make the offsets too small."]}, "run_times": ["structure search with the learned potential PET-MAD and D3 (166 atoms): 438 s on 16 vCPUs (AMD EPYC).", "r²SCAN+rVV10 potentials and edges of a bulk crystal in our DFT code, 2 runs (5 to 6 atoms): 4 to 5 s each on 16 vCPUs (AMD EPYC).", "HSE06 band edges of a bulk crystal in our DFT code, 2 runs (5 to 6 atoms): 5 s each on 16 vCPUs (AMD EPYC).", "r²SCAN+rVV10 relaxation of a slab in our DFT code, 3 runs (70 to 166 atoms): 50 to 326 s each on 16 vCPUs (Intel Xeon).", "r²SCAN+rVV10 single point of a slab in our DFT code, 3 runs (70 to 166 atoms): 64 to 218 s each on 16 vCPUs (AMD EPYC, Intel Xeon)."]}